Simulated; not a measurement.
{"material": "Fm-3m TbN(100) on P4₁2₁2 TeO₂(100)", "family": "junctions of semiconductors and insulators", "design": {"substrate": "TeO2", "film": "TbN", "fit": 1}, "method": "One abrupt interface between two stoichiometric slabs in vacuum, at 0 K, with the film strained to the substrate. Indices are on the axes of each space group's standard setting. Each crystal was relaxed beforehand in r²SCAN+rVV10 in VASP. The learned potential PET-MAD ranked its faces and endings, and with D3 chose the arrangement, and but for magnetic metals and some other magnets set the film's thinning and inner displacements and each slab's far face, which DFT holds as they are. r²SCAN+rVV10 in our DFT code (PAW, 480 eV, dipole correction) relaxed up to 6 Å on each side of the interface, and the same atoms of each slab alone, for up to three pairs of endings. The values are those of the pair with the highest work of separation less the cost of its two cuts, which is the potential's less what the bare slabs gain in DFT. Band edges are those of the unstrained bulk crystals in HSE06, plus any spin–orbit shift from r²SCAN in VASP, lined up by the atoms' potentials in each slab's middle, and followed to the interface along any field there.", "check_against_measurements": {"summary": "The valence offsets were compared with published measurements on 103 pairs, whatever face was measured, and the conduction offsets on 40, many of them derived from measured gaps. They were 0.91 and 0.93 eV off (root mean square). Half of the valence offsets were within 0.38 eV, but 19 missed by over 1 eV, and the worst by 3.9 eV. Sorted afterwards, those with a face that is said to be made neutral by a partly filled plane, or with a warning of a field, did no better than predicting no change, and those with a gap of over 6 eV were about 1.2 eV off. The work and the dipole are unchecked. About a fifth of the library was added after this comparison: most of its magnets, ordered alloys and semimetals, every crystal of over 24 atoms, and those with Pr, Nd or a noble gas.", "properties": {"valence offset": {"bar": "missed, with a mean error in a change of 0.92 eV, against a bar of 0.35 and 1.76 for predicting no change", "least_change_taken_as_resolved": "0.95 eV"}, "conduction offset": {"bar": "missed, with a mean error in a change of 0.70 eV, against a bar of 0.35 and 1.42 for predicting no change", "least_change_taken_as_resolved": "0.95 eV"}}}, "known_limit": "Where our DFT code holds a lanthanide's 4f shell in the core, it uses pslibrary's PAW files with an added f projector. That projector was set by agreement with VASP, so a repeat in VASP isn't wholly independent.", "warnings": ["The 4f electrons of Tb are held in the core, as for a trivalent atom, by pslibrary's PAW files with an added f projector that was set by agreement with VASP.", "Nothing tests how far the two crystals would react in time, or whether this interface could be grown. Other faces, endings or oxygen contents can give very different values."], "caution": "Some of these results are doubtful; see the notes after them.", "substrate": {"formula": "TeO2", "space_group": "P4_12_12", "lattice_lengths_A": [4.776, 4.776, 7.6], "face": "(100)", "cells_in_the_ending": 1, "outer_planes_before_relaxing": "Te, O at 0.5 Å, O₂ at 1.1 Å, O at 1.6 Å (the cut goes through a plane of Te₂, and leaves it partly filled, with Te)", "on_the_relaxed_bare_face": "each element's outermost atom lies at a depth of 0.0 Å for Te and 0.2 Å for O", "hse06_gap_eV": 4.13, "r2scan_rvv10_gap_without_spin_orbit_coupling_eV": 3.46, "spin_orbit_coupling_included": true, "bare_ionisation_energy_eV": 6.53, "bare_electron_affinity_eV": 2.4}, "film": {"formula": "TbN", "space_group": "Fm-3m", "lattice_lengths_A": [4.916, 4.916, 4.916], "face": "(100)", "cells_in_the_ending": 1, "outer_planes_before_relaxing": "TbN, TbN at 2.5 Å", "on_the_relaxed_bare_face": "each element's outermost atom lies at a depth of 0.0 Å for Tb and 0.1 Å for N", "note": "The lattice lengths are the unstrained crystal's, and the bare levels the strained film's.", "hse06_gap_eV": 0.73, "r2scan_rvv10_gap_without_spin_orbit_coupling_eV": 0.28, "spin_orbit_coupling_included": true, "bare_ionisation_energy_eV": 3.76, "bare_electron_affinity_eV": 3.03}, "fit": "6 cells of TbN(100) on 2 of TeO₂(100), with [001] along [010], in 72.6 Å² and 204 atoms; the film is strained by +3.1% and −2.8% in the plane and +0.3% along its normal", "values": {"valence_offset_eV": 2.03, "conduction_offset_eV": -1.36, "work_of_separation_J_per_m2": 0.96, "shortest_distance_across_A": 2.02, "interface_dipole_eV": -0.73, "alignment": "straddling (type I), with the lower conduction edge in TbN and the higher valence edge in TbN"}, "standard_errors": {}, "definitions": {"valence_offset_eV": "The film's valence edge less the substrate's.", "conduction_offset_eV": "The film's conduction edge less the substrate's.", "work_of_separation_J_per_m2": "The energy to part the interface into two relaxed slabs, with the film still strained.", "shortest_distance_across_A": "The shortest distance between an atom of the substrate and one of the film.", "interface_dipole_eV": "How far joining raises the film's levels against the substrate's, from where a common vacuum level puts them."}, "search": ["the learned potential PET-MAD, with D3's dispersion, relaxed 32 placings, and has a work of separation of 1.07 J/m² for this one", "TeO₂ ends, before relaxing and in one cell of its face, in Te, O at 0.5 Å, O₂ at 1.1 Å, O at 1.6 Å (the cut goes through a plane of Te₂, and leaves it partly filled, with Te)", "TbN ends, before relaxing and in one cell of its face, in TbN, TbN at 2.5 Å", "the potential has no spin, and was given Y in place of Tb"], "other_endings": [], "bonding": "shortest distance across 2.02 Å (N–Te, the film's atom first); contacts within 1.17 times their covalent radii and 0.7 Å of both atoms' shortest: N–Te 2.8 per nm² at 2.02–2.15 Å, Tb–O 6.9 per nm² at 2.29–2.71 Å", "structure": {"cell_A": [[4.776, 0.0, 0.0], [0.0, 15.2, 0.0], [0.0, 0.0, 53.76]], "symbols": "Te O O O O Te Te O O O O Te Te O O O O Te Te O O O O Te Te O O O O Te Te O O O O Te Te O O O O Te Te O O O O Te Te O O O O Te Te O O O O Te Te O O O O Te Te O O O O Te Te O O O O Te Te O O O O Te Te O O O O Te Te O O O O Te Tb N Tb N Tb N Tb N Tb N Tb N Tb N Tb N Tb N Tb N Tb N Tb N Tb N Tb N Tb N Tb N Tb N Tb N Tb N Tb N Tb N Tb N Tb N Tb N Tb N Tb N Tb N Tb N Tb N Tb N Tb N Tb N Tb N Tb N Tb N Tb N Tb N Tb N Tb N Tb N Tb N Tb N Tb N Tb N Tb N Tb N Tb N Tb N Tb N Tb N Tb N Tb N Tb N Tb N", "substrate_atoms": 96, "positions_from_the_learned_potential_A": [[4.68, 15.11, 6.7], [3.18, 6.4, 6.88], [1.65, 4.14, 7.67], [4.06, 1.51, 7.44], [0.88, 6.99, 8.26], [2.24, 5.55, 8.66], [2.48, 2.03, 8.91], [3.62, 3.41, 9.5], [0.72, 5.25, 10.09], [3.12, 0.58, 10.0], [1.24, 2.41, 10.56], [0.12, 3.82, 11.16], [4.64, 0.01, 11.32], [3.52, 6.19, 11.87], [1.73, 4.29, 12.42], [4.12, 1.41, 12.5], [1.16, 7.11, 13.0], [2.28, 5.7, 13.55], [2.5, 1.9, 13.76], [3.62, 3.31, 14.31], [0.66, 5.21, 14.81], [3.04, 0.49, 14.89], [1.23, 2.39, 15.39], [0.11, 3.8, 15.93], [4.67, 0.0, 16.15], [3.54, 6.19, 16.7], [1.73, 4.29, 17.2], [4.12, 1.41, 17.28], [1.16, 7.11, 17.77], [2.28, 5.7, 18.32], [2.5, 1.9, 18.54], [3.62, 3.31, 19.09], [0.66, 5.21, 19.59], [3.04, 0.49, 19.66], [1.25, 2.41, 20.3], [0.08, 3.82, 20.76], [4.4, 0.1, 21.25], [3.56, 6.22, 21.29], [1.41, 4.51, 22.31], [3.72, 1.44, 22.34], [1.19, 7.21, 22.53], [2.52, 5.93, 23.04], [2.16, 2.1, 23.86], [3.33, 3.5, 24.13], [1.83, 5.78, 25.25], [2.67, 0.83, 25.13], [0.87, 3.12, 25.37], [0.12, 4.89, 25.22], [4.68, 7.51, 6.7], [3.18, 14.0, 6.88], [1.65, 11.74, 7.67], [4.06, 9.11, 7.44], [0.88, 14.59, 8.26], [2.24, 13.15, 8.66], [2.48, 9.63, 8.91], [3.62, 11.01, 9.5], [0.72, 12.85, 10.09], [3.12, 8.18, 10.0], [1.24, 10.01, 10.56], [0.12, 11.42, 11.16], [4.64, 7.61, 11.32], [3.52, 13.79, 11.87], [1.73, 11.89, 12.42], [4.12, 9.01, 12.5], [1.16, 14.71, 13.0], [2.28, 13.3, 13.55], [2.5, 9.5, 13.76], [3.62, 10.91, 14.31], [0.66, 12.81, 14.81], [3.04, 8.09, 14.89], [1.23, 9.99, 15.39], [0.11, 11.4, 15.93], [4.67, 7.6, 16.15], [3.54, 13.79, 16.7], [1.73, 11.89, 17.2], [4.12, 9.01, 17.28], [1.16, 14.71, 17.77], [2.28, 13.3, 18.32], [2.5, 9.5, 18.54], [3.62, 10.91, 19.09], [0.66, 12.81, 19.59], [3.04, 8.09, 19.66], [1.29, 10.04, 20.22], [0.05, 11.41, 20.7], [4.76, 7.62, 20.76], [3.17, 13.86, 21.67], [1.45, 11.91, 22.28], [4.15, 9.07, 21.8], [0.76, 14.62, 22.97], [2.09, 13.35, 23.28], [2.54, 9.37, 23.11], [3.72, 10.88, 23.49], [0.37, 12.42, 25.23], [3.35, 8.04, 24.13], [1.56, 9.87, 25.06], [4.6, 10.62, 25.32], [2.54, 5.25, 47.06], [0.16, 5.25, 47.02], [0.16, 5.26, 44.68], [2.54, 5.25, 44.7], [2.55, 5.26, 42.24], [0.16, 5.26, 42.24], [0.16, 5.26, 39.77], [0.16, 2.72, 39.77], [2.55, 5.26, 37.31], [0.16, 5.26, 37.31], [0.16, 5.26, 34.85], [0.16, 7.79, 34.85], [2.55, 5.26, 32.38], [0.16, 5.26, 32.38], [0.14, 5.2, 29.98], [2.52, 5.28, 29.87], [2.49, 5.12, 27.5], [0.04, 5.2, 27.24], [2.54, 10.32, 47.06], [0.16, 10.32, 47.02], [0.16, 10.32, 44.68], [2.54, 10.32, 44.7], [2.55, 10.32, 42.24], [0.16, 10.32, 42.24], [0.16, 10.32, 39.77], [0.16, 7.79, 39.77], [2.55, 10.32, 37.31], [0.16, 10.32, 37.31], [0.16, 10.32, 34.85], [0.16, 12.86, 34.85], [2.55, 10.32, 32.38], [0.16, 10.32, 32.38], [0.15, 10.4, 29.94], [2.54, 10.34, 29.92], [2.5, 10.3, 27.54], [0.18, 10.35, 27.58], [0.16, 7.78, 47.06], [2.54, 7.79, 47.02], [2.55, 7.79, 44.68], [0.16, 7.79, 44.7], [0.16, 7.79, 42.24], [2.55, 7.79, 42.24], [2.55, 7.79, 39.77], [2.55, 5.26, 39.77], [0.16, 7.79, 37.31], [2.55, 7.79, 37.31], [2.55, 7.79, 34.85], [2.55, 10.32, 34.85], [0.16, 7.79, 32.38], [2.55, 7.79, 32.38], [2.54, 7.78, 29.91], [0.15, 7.72, 29.86], [0.15, 7.84, 27.52], [2.56, 7.91, 27.66], [2.54, 0.18, 47.06], [0.16, 0.19, 47.02], [0.16, 0.19, 44.68], [2.54, 0.19, 44.7], [2.55, 0.19, 42.24], [0.16, 0.19, 42.24], [0.16, 0.19, 39.77], [0.16, 12.86, 39.77], [2.55, 0.19, 37.31], [0.16, 0.19, 37.31], [0.16, 0.19, 34.85], [0.16, 2.72, 34.85], [2.55, 0.19, 32.38], [0.16, 0.19, 32.38], [0.17, 0.16, 29.94], [2.55, 0.2, 29.99], [2.57, 0.18, 27.3], [0.18, 0.19, 27.63], [0.16, 12.85, 47.06], [2.54, 12.85, 47.02], [2.55, 12.86, 44.68], [0.16, 12.85, 44.7], [0.16, 12.86, 42.24], [2.55, 12.86, 42.24], [2.55, 12.86, 39.77], [2.55, 10.32, 39.77], [0.16, 12.86, 37.31], [2.55, 12.86, 37.31], [2.55, 12.86, 34.85], [2.55, 0.19, 34.85], [0.16, 12.86, 32.38], [2.55, 12.86, 32.38], [2.55, 12.9, 29.9], [0.17, 12.85, 29.96], [0.18, 13.0, 27.45], [2.59, 12.94, 27.61], [0.16, 2.72, 47.06], [2.54, 2.72, 47.02], [2.55, 2.72, 44.68], [0.16, 2.72, 44.7], [0.16, 2.72, 42.24], [2.55, 2.72, 42.24], [2.55, 2.72, 39.77], [2.55, 0.19, 39.77], [0.16, 2.72, 37.31], [2.55, 2.72, 37.31], [2.55, 2.72, 34.85], [2.55, 5.26, 34.85], [0.16, 2.72, 32.38], [2.55, 2.72, 32.38], [2.55, 2.65, 29.94], [0.17, 2.78, 29.96], [0.16, 2.52, 27.49], [2.61, 2.8, 27.7]], "relaxed_positions_A": [[4.68, 15.11, 6.7], [3.18, 6.4, 6.88], [1.65, 4.14, 7.67], [4.06, 1.51, 7.44], [0.88, 6.99, 8.26], [2.24, 5.55, 8.66], [2.48, 2.03, 8.91], [3.62, 3.41, 9.5], [0.72, 5.25, 10.09], [3.12, 0.58, 10.0], [1.24, 2.41, 10.56], [0.12, 3.82, 11.16], [4.64, 0.01, 11.32], [3.52, 6.19, 11.87], [1.73, 4.29, 12.42], [4.12, 1.41, 12.5], [1.16, 7.11, 13.0], [2.28, 5.7, 13.55], [2.5, 1.9, 13.76], [3.62, 3.31, 14.31], [0.66, 5.21, 14.81], [3.04, 0.49, 14.89], [1.23, 2.39, 15.39], [0.11, 3.8, 15.93], [4.67, 0.0, 16.15], [3.54, 6.19, 16.7], [1.73, 4.29, 17.2], [4.12, 1.41, 17.28], [1.16, 7.11, 17.77], [2.28, 5.7, 18.32], [2.5, 1.9, 18.54], [3.62, 3.31, 19.09], [0.66, 5.21, 19.59], [3.04, 0.49, 19.66], [1.24, 2.4, 20.29], [0.14, 3.84, 20.82], [4.43, 0.09, 21.2], [3.55, 6.25, 21.28], [1.45, 4.47, 22.26], [3.74, 1.37, 22.33], [1.13, 7.15, 22.5], [2.55, 5.99, 23.04], [2.21, 2.06, 23.87], [3.47, 3.37, 24.18], [1.82, 5.84, 25.2], [2.65, 0.75, 25.1], [1.03, 3.17, 25.39], [0.16, 4.86, 25.2], [4.68, 7.51, 6.7], [3.18, 14.0, 6.88], [1.65, 11.74, 7.67], [4.06, 9.11, 7.44], [0.88, 14.59, 8.26], [2.24, 13.15, 8.66], [2.48, 9.63, 8.91], [3.62, 11.01, 9.5], [0.72, 12.85, 10.09], [3.12, 8.18, 10.0], [1.24, 10.01, 10.56], [0.12, 11.42, 11.16], [4.64, 7.61, 11.32], [3.52, 13.79, 11.87], [1.73, 11.89, 12.42], [4.12, 9.01, 12.5], [1.16, 14.71, 13.0], [2.28, 13.3, 13.55], [2.5, 9.5, 13.76], [3.62, 10.91, 14.31], [0.66, 12.81, 14.81], [3.04, 8.09, 14.89], [1.23, 9.99, 15.39], [0.11, 11.4, 15.93], [4.67, 7.6, 16.15], [3.54, 13.79, 16.7], [1.73, 11.89, 17.2], [4.12, 9.01, 17.28], [1.16, 14.71, 17.77], [2.28, 13.3, 18.32], [2.5, 9.5, 18.54], [3.62, 10.91, 19.09], [0.66, 12.81, 19.59], [3.04, 8.09, 19.66], [1.29, 10.05, 20.17], [0.06, 11.4, 20.69], [4.77, 7.61, 20.76], [3.23, 13.83, 21.62], [1.51, 11.88, 22.21], [4.18, 9.09, 21.77], [0.8, 14.57, 22.91], [2.15, 13.32, 23.21], [2.56, 9.39, 23.06], [3.73, 10.83, 23.49], [0.48, 12.26, 25.23], [3.29, 7.87, 23.92], [1.66, 9.73, 25.01], [4.71, 10.47, 25.37], [2.6, 5.15, 47.06], [0.22, 5.15, 47.02], [0.22, 5.16, 44.69], [2.6, 5.15, 44.7], [2.6, 5.15, 42.24], [0.22, 5.15, 42.24], [0.22, 5.15, 39.78], [0.22, 2.62, 39.78], [2.6, 5.15, 37.31], [0.22, 5.15, 37.31], [0.22, 5.15, 34.85], [0.22, 7.69, 34.85], [2.6, 5.15, 32.38], [0.22, 5.15, 32.38], [0.19, 5.09, 29.98], [2.57, 5.16, 29.83], [2.53, 4.95, 27.47], [0.07, 5.14, 27.2], [2.6, 10.22, 47.06], [0.22, 10.22, 47.02], [0.22, 10.22, 44.69], [2.6, 10.22, 44.7], [2.6, 10.22, 42.24], [0.22, 10.22, 42.24], [0.22, 10.22, 39.78], [0.22, 7.69, 39.78], [2.6, 10.22, 37.31], [0.22, 10.22, 37.31], [0.22, 10.22, 34.85], [0.22, 12.75, 34.85], [2.6, 10.22, 32.38], [0.22, 10.22, 32.38], [0.21, 10.32, 29.94], [2.6, 10.24, 29.9], [2.56, 10.2, 27.52], [0.25, 10.3, 27.49], [0.22, 7.68, 47.06], [2.6, 7.68, 47.02], [2.61, 7.69, 44.69], [0.22, 7.68, 44.7], [0.22, 7.69, 42.24], [2.6, 7.69, 42.24], [2.6, 7.69, 39.78], [2.6, 5.15, 39.78], [0.22, 7.69, 37.31], [2.6, 7.69, 37.31], [2.6, 7.69, 34.85], [2.6, 10.22, 34.85], [0.22, 7.69, 32.38], [2.6, 7.69, 32.38], [2.6, 7.68, 29.89], [0.21, 7.59, 29.81], [0.21, 7.69, 27.49], [2.64, 7.9, 27.64], [2.6, 0.08, 47.06], [0.22, 0.08, 47.02], [0.22, 0.09, 44.69], [2.6, 0.08, 44.7], [2.6, 0.09, 42.24], [0.22, 0.09, 42.24], [0.22, 0.09, 39.78], [0.22, 12.75, 39.78], [2.6, 0.09, 37.31], [0.22, 0.09, 37.31], [0.22, 0.09, 34.85], [0.22, 2.62, 34.85], [2.6, 0.09, 32.38], [0.22, 0.09, 32.38], [0.22, 0.07, 29.94], [2.61, 0.1, 29.99], [2.63, 0.07, 27.29], [0.25, 0.11, 27.61], [0.22, 12.75, 47.06], [2.6, 12.75, 47.02], [2.61, 12.76, 44.69], [0.22, 12.75, 44.7], [0.22, 12.75, 42.24], [2.6, 12.75, 42.24], [2.6, 12.75, 39.78], [2.6, 10.22, 39.78], [0.22, 12.75, 37.31], [2.6, 12.75, 37.31], [2.6, 12.75, 34.85], [2.6, 0.09, 34.85], [0.22, 12.75, 32.38], [2.6, 12.75, 32.38], [2.61, 12.82, 29.9], [0.23, 12.72, 29.95], [0.25, 12.93, 27.42], [2.66, 12.9, 27.6], [0.22, 2.62, 47.06], [2.6, 2.62, 47.02], [2.61, 2.62, 44.69], [0.22, 2.62, 44.7], [0.22, 2.62, 42.24], [2.6, 2.62, 42.24], [2.6, 2.62, 39.78], [2.6, 0.09, 39.78], [0.22, 2.62, 37.31], [2.6, 2.62, 37.31], [2.6, 2.62, 34.85], [2.6, 5.15, 34.85], [0.22, 2.62, 32.38], [2.6, 2.62, 32.38], [2.6, 2.54, 29.93], [0.23, 2.65, 29.94], [0.21, 2.4, 27.45], [2.68, 2.69, 27.68]], "largest_force_eV_per_A": 0.035}, "notes_on_the_results": {"warnings": ["TeO₂'s bare levels, and so the dipole, are those of its partly filled plane, and may be far from a real surface's. So may the line-up, where the crystals hardly bond.", "The joined cell has rearranged, moving an atom of O in TeO₂ by 1.6 Å, and another search could end elsewhere.", "The crystals have begun to react or mix, and the values include that. These atoms have lost at least half of their shortest bonds to their own crystal, and are bonded to the other: 1 O of TeO₂ (from Te to Tb)."]}, "run_times": ["structure search with the learned potential PET-MAD and D3 (204 atoms): 884 s on 16 vCPUs (AMD EPYC).", "r²SCAN+rVV10 potentials and edges of a bulk crystal in our DFT code, 2 runs (2 to 12 atoms): 4 to 5 s each on 16 vCPUs (AMD EPYC).", "HSE06 band edges of a bulk crystal in our DFT code (12 atoms): 10 s on 16 vCPUs (AMD EPYC).", "HSE06 band edges of a bulk crystal in our DFT code (2 atoms): 8 s on 16 vCPUs (AMD EPYC).", "r²SCAN+rVV10 relaxation of a slab in our DFT code, 4 runs (96 to 204 atoms): 101 to 3,866 s each on 16 vCPUs (AMD EPYC, Intel Xeon).", "r²SCAN+rVV10 single point of a slab in our DFT code, 3 runs (96 to 204 atoms): 56 to 701 s each on 16 vCPUs (AMD EPYC, Intel Xeon)."]}